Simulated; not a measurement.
{"formula": "Sc3Mg2In", "space_group": "P-3m1", "property": "Bader charges", "method": {"name": "r²SCAN, with Bader's analysis of the density", "program": "our DFT code", "known_error": "In our tests on over 100 crystals, our DFT code's and VASP's mean charges of an element differed by 0.01 e in the median, and by about 0.3 e at most, in perchlorates, where our DFT code's match a calculation with all the electrons."}, "notes": ["Sites are numbered by element in the order of the structure's list, and are given only where an element's atoms differ by 0.05 e or more.", "A Bader charge is not an oxidation state: in a salt it's usually smaller, and in an alloy it also counts how the atoms share the space.", "Our own script averages the atoms' charges, and gives any maximum of the density on a bond between two like atoms of a non-metal or metalloid to those atoms.", "Electrons between the atoms, as in an electride, count as an atom's unless the density has a maximum there."], "caution": "Some of these results are doubtful; see the notes after them.", "values": {"mean_charges_e": {"Sc": 1.11, "Mg": null, "In": -2.81}, "charges_of_unlike_sites_e": {"Sc1": 1.05, "Sc2": 1.14}, "mean_basin_volumes_Å3": {"Sc": 16.0, "Mg": 19.4, "In": 44.9}, "electrons_outside_the_atoms_per_formula_unit": null}, "structure": {"cell": {"a": 5.041, "c": 6.185}, "sites": [["Sc", "1a", 0, 0, 0], ["Sc", "2d", "1/3", "2/3", 0.3343], ["Mg", "2d", "1/3", "2/3", 0.8443], ["In", "1b", 0, 0, 0.5]], "relaxed_in": "r²SCAN", "starting_structure": "a guess, made by putting other elements into another crystal's structure, and relaxing or resizing it with learned potentials"}, "ground_state": {"method": "r²SCAN", "program": "our DFT code", "energy_above_hull_meV_per_atom": 6, "magnetic_order": "antiferromagnetic", "kind_of_order_is_decided_in_this_method": false}, "notes_on_the_results": {"notes": ["The density has maxima away from the nuclei, whose 0.50 electrons per formula unit belong to no atom.", "Some are so faint that a small change of the density could remove them. Mg has −0.01 e with them and about −0.26 without, so its charge is not settled.", "The basins leave out 3% of the cell, where the density is under 0.001 electrons per bohr³ or belongs to no atom.", "The remaining notes are on the crystal's structure and ground state.", "Learned potentials relaxed some other structures of this formula and put them higher, and DFT didn't calculate them, so one may still be lower.", "The magnetic order is undecided, since the lowest states are too close to rank with confidence. DFT often gives a metal weak moments that the real one lacks, so this one's may not be real.", "In its magnetic order, a distortion strains the crystal by up to 1.1%, which is averaged out in the structure that is given."]}, "run_times": {"this_property": ["Our DFT code, r²SCAN single point with Bader charges (12 atoms, 432 k-points, spin-polarised): 60 s on 16 vCPUs (AMD EPYC)."]}}